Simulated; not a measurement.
{"material": "P6₃/m Nb₃Te₄(10-10) on P-4m2 Si₃Ge(110) [diamond structure (100)]", "family": "metals on semiconductors and insulators", "design": {"substrate": "Si3Ge", "film": "Nb3Te4", "fit": 1}, "method": "One abrupt interface between two stoichiometric slabs in vacuum, at 0 K, with the film strained to the substrate. Indices are on the axes of each space group's standard setting. Each crystal was relaxed beforehand in r²SCAN+rVV10 in VASP. The learned potential PET-MAD ranked its faces and endings, and with D3 chose the arrangement, and but for magnetic metals and some other magnets set the film's thinning and inner displacements and each slab's far face, which DFT holds as they are. r²SCAN+rVV10 in our DFT code (PAW, 480 eV, dipole correction) relaxed up to 6 Å on each side of the interface, and the same atoms of each slab alone, for up to three pairs of endings. The values are those of the pair with the highest work of separation less the cost of its two cuts, which is the potential's less what the bare slabs gain in DFT. Band edges are those of the unstrained bulk crystals in HSE06, plus any spin–orbit shift from r²SCAN in VASP, lined up by the atoms' potentials in each slab's middle, and followed to the interface along any field there.", "check_against_measurements": {"summary": "The barriers were compared with published measurements on 249 pairs, whatever face was measured and with a pair's two barriers related by its measured gap, and were 0.45 eV off for electrons and 0.53 for holes (root mean square), with the largest misses on wide gaps. Their differences between two substrates under one metal beat predicting none, though for electrons only narrowly without the gaps of over 5 eV, but those between two metals on one substrate didn't: they were 0.44 eV off against 0.38, though 70% of those measured at 0.2 eV or more had the right sign. The works were compared with those of 62 pairs, mostly from liquid drops on ceramics or glass and then raised by 28% (the median by which the solid metals' calculated surface energies exceed their liquids' measured surface tensions), and were 0.76 J/m² too high on average, most of all on nitrides, SiC and diamond, and their differences were worse than predicting none (1.04 against 0.54 J/m²). The dipole is unchecked. Where two metals' barriers were calculated to differ by 0.65 eV or more, the measured difference was typically a third of that, so a ranking of metals is the calculation's, and may not hold in real contacts. The 25 electron barriers that were calculated at 0.6 eV or less, with 1.5 eV or more for holes, were 0.5 eV too low on average. About a fifth of the library was added after this comparison: most of its magnets, ordered alloys and semimetals, every crystal of over 24 atoms, and those with Pr, Nd or a noble gas. Eleven electron barriers with those metals, seven of them Cr's, were then 0.77 eV off, or 0.43 without Cr on BN, which was 2.2 eV too low. Three more were stopped unfinished.", "properties": {"electron barrier": {"bar": "missed, with an error in a change of substrate of 0.63 eV, against a bar of 0.40 and 1.31 for predicting no change", "least_change_taken_as_resolved": "0.65 eV"}, "hole barrier": {"bar": "missed, with an error in a change of substrate of 0.80 eV, against a bar of 0.40 and 1.71 for predicting no change", "least_change_taken_as_resolved": "0.8 eV"}}, "failed": {"a barrier's change between two metals on one substrate": "an error of 0.44 eV, against a bar of 0.40 and 0.38 for predicting no change", "work of separation": "an error in a change of 1.04 J/m², against a bar of 0.45 and 0.54 for predicting no change"}}, "known_limit": "Against measurements of liquid metals on crystals with a gap, this method's works of separation did worse than predicting no change. They are those of ideal, clean faces, and can be many times the measured ones, above all on diamond, SiC and nitrides.", "warnings": ["Under this face, Si₃Ge's ordered cell has planes with unlike shares of Si and Ge, where a random alloy's are alike. So its bare levels and the values belong to this ordering and ending, and needn't be the alloy's.", "Si₃Ge is a small ordered cell, which stands for a crystal whose mixed atoms are usually disordered. Its gap and band edges may differ from a random one's by a few tenths of an eV.", "Nothing tests how far the two crystals would react in time, or whether this interface could be grown. Other faces, endings or oxygen contents can give very different values."], "caution": "Some of these results are doubtful; see the notes after them.", "substrate": {"formula": "Si3Ge", "space_group": "P-4m2", "lattice_lengths_A": [3.868, 3.868, 5.496], "face": "(110)", "cells_in_the_ending": 1, "outer_planes_before_relaxing": "Si, SiGe at 1.4 Å, Si₂ at 2.7 Å (the cut goes through a plane of Si₂, and leaves it partly filled, with Si)", "on_the_relaxed_bare_face": "each element's outermost atom lies at a depth of 0.0 Å for Ge and 0.7 Å for Si", "hse06_gap_eV": 0.82, "r2scan_rvv10_gap_without_spin_orbit_coupling_eV": 0.47, "spin_orbit_coupling_included": true, "bare_ionisation_energy_eV": 5.02, "bare_electron_affinity_eV": 4.19}, "film": {"formula": "Nb3Te4", "space_group": "P6_3/m", "lattice_lengths_A": [10.752, 10.752, 3.648], "face": "(10-10)", "cells_in_the_ending": 1, "outer_planes_before_relaxing": "Nb, Te at 0.3 Å, Te at 1.5 Å, Nb at 1.9 Å", "on_the_relaxed_bare_face": "each element's outermost atom lies at a depth of 0.0 Å for Nb and 0.0 Å for Te", "note": "The lattice lengths are the unstrained crystal's, and the bare levels the strained film's.", "bare_work_function_eV": 3.71}, "fit": "3 cells of Nb₃Te₄(10-10) on 4 of Si₃Ge(110), with [1-210] along [1-10], in 120.3 Å² and 244 atoms; the film is strained by +1.8% and +0.4% in the plane and −1.0% along its normal", "values": {"electron_barrier_eV": 0.7, "hole_barrier_eV": 0.13, "work_of_separation_J_per_m2": 1.23, "shortest_distance_across_A": 2.53, "interface_dipole_eV": -1.18}, "standard_errors": {"electron_barrier_eV": 0.2, "hole_barrier_eV": 0.2, "interface_dipole_eV": 0.2}, "definitions": {"electron_barrier_eV": "The substrate's conduction edge less the Fermi level.", "hole_barrier_eV": "The Fermi level less the substrate's valence edge.", "work_of_separation_J_per_m2": "The energy to part the interface into two relaxed slabs, with the film still strained.", "shortest_distance_across_A": "The shortest distance between an atom of the substrate and one of the film.", "interface_dipole_eV": "How far joining raises the film's levels against the substrate's, from where a common vacuum level puts them.", "standard_errors": "Rough allowances for tied endings, a field in a slab, charge in r²SCAN's bands or a semimetal's gap on the k-mesh. They aren't statistical, and leave out the method's own error."}, "search": ["the learned potential PET-MAD, with D3's dispersion, relaxed 64 placings of 2 pairs of endings, and has a work of separation of 1.32 J/m² for this one", "Si₃Ge ends, before relaxing and in one cell of its face, in Si, SiGe at 1.4 Å, Si₂ at 2.7 Å (the cut goes through a plane of Si₂, and leaves it partly filled, with Si)", "Nb₃Te₄ ends, before relaxing and in one cell of its face, in Nb, Te at 0.3 Å, Te at 1.5 Å, Nb at 1.9 Å", "Si₃Ge's indices are on its ordered cell's axes, and its (110) is the (100) face of its parent diamond structure", "the far face of Si₃Ge, away from the interface, is capped with hydrogen, which the count of atoms includes"], "other_endings": ["in the same DFT with Nb₃Te₄ ending in Te, Te₂ at 0.6 Å, Nb at 1.1 Å, Nb₂ at 2.1 Å, which ranks 0.74 J/m² behind: electron barrier 0.27 eV, hole barrier 0.56 eV, dipole +0.32 eV and work of separation 0.49 J/m², with a bare work function of 4.78 eV for Nb₃Te₄ and Te–Si nearest across (its joined cell's furthest atom, of Si, moved 1.04 Å; less sure, for a rearranged bare slab)"], "bonding": "shortest distance across 2.53 Å (Nb–Si, the film's atom first); contacts within 1.17 times their covalent radii and 0.7 Å of both atoms' shortest: Nb–Si 6.7 per nm² at 2.53–3.18 Å, Te–Si 2.5 per nm² at 2.66–2.89 Å, Nb–Ge 2.5 per nm² at 2.85–3.16 Å", "structure": {"cell_A": [[10.941, 0.0, 0.0], [0.0, 10.992, 0.0], [0.0, 0.0, 57.6]], "symbols": "Si Ge Si Si Si Ge Si Si Si Ge Si Si Si Ge Si Si Si Ge Si Si Si Ge Si Si Si Ge Si Si Si Ge Si Si Si Ge Si Si H H H H Si Ge Si Si Si Ge Si Si Si Ge Si Si Si Ge Si Si Si Ge Si Si Si Ge Si Si Si Ge Si Si Si Ge Si Si Si Ge Si Si H H H H Si Ge Si Si Si Ge Si Si Si Ge Si Si Si Ge Si Si Si Ge Si Si Si Ge Si Si Si Ge Si Si Si Ge Si Si Si Ge Si Si H H H H Si Ge Si Si Si Ge Si Si Si Ge Si Si Si Ge Si Si Si Ge Si Si Si Ge Si Si Si Ge Si Si Si Ge Si Si Si Ge Si Si H H H H Te Te Te Nb Nb Nb Nb Te Te Te Nb Te Te Nb Te Te Te Nb Nb Nb Nb Te Te Te Nb Te Te Nb Te Te Te Nb Nb Nb Nb Te Te Te Nb Te Te Nb Te Te Te Nb Nb Nb Nb Te Te Te Nb Te Te Nb Te Te Te Nb Nb Nb Nb Te Te Te Nb Te Te Nb Te Te Te Nb Nb Nb Nb Te Te Te Nb Te Te Nb", "substrate_atoms": 160, "positions_from_the_learned_potential_A": [[4.04, 1.4, 8.07], [10.87, 0.07, 9.43], [2.78, 2.71, 9.49], [1.35, 1.4, 10.8], [4.13, 4.1, 10.8], [2.73, 10.99, 12.17], [0.01, 2.76, 12.18], [4.1, 1.41, 13.54], [1.37, 4.09, 13.55], [0.0, 0.0, 14.91], [2.74, 2.75, 14.91], [1.37, 1.4, 16.28], [4.1, 4.09, 16.28], [2.74, 0.0, 17.65], [0.0, 2.75, 17.65], [4.1, 1.4, 19.01], [1.37, 4.09, 19.01], [0.0, 0.0, 20.38], [2.74, 2.75, 20.38], [1.37, 1.4, 21.75], [4.1, 4.09, 21.75], [2.74, 0.0, 23.12], [0.0, 2.75, 23.12], [4.1, 1.4, 24.48], [1.37, 4.09, 24.48], [0.0, 0.0, 25.85], [2.74, 2.75, 25.85], [1.36, 1.42, 27.28], [4.1, 4.07, 27.2], [2.66, 10.95, 28.68], [0.02, 2.73, 28.75], [4.12, 1.33, 29.98], [1.35, 4.18, 30.14], [10.57, 10.61, 31.68], [3.0, 2.9, 31.29], [4.93, 3.69, 32.41], [3.18, 0.55, 7.2], [4.9, 2.25, 7.2], [0.78, 10.26, 8.45], [1.96, 3.56, 8.58], [4.04, 6.9, 8.07], [10.87, 5.57, 9.43], [2.78, 8.21, 9.49], [1.35, 6.9, 10.8], [4.13, 9.6, 10.8], [2.73, 5.49, 12.17], [0.01, 8.25, 12.18], [4.1, 6.9, 13.54], [1.37, 9.59, 13.55], [0.0, 5.5, 14.91], [2.74, 8.24, 14.91], [1.37, 6.9, 16.28], [4.1, 9.59, 16.28], [2.74, 5.5, 17.65], [0.0, 8.24, 17.65], [4.1, 6.9, 19.01], [1.37, 9.59, 19.01], [0.0, 5.5, 20.38], [2.74, 8.24, 20.38], [1.37, 6.9, 21.75], [4.1, 9.59, 21.75], [2.74, 5.5, 23.12], [0.0, 8.24, 23.12], [4.1, 6.9, 24.48], [1.37, 9.59, 24.48], [0.0, 5.5, 25.85], [2.74, 8.24, 25.85], [1.35, 6.9, 27.21], [4.08, 9.6, 27.25], [2.7, 5.44, 28.55], [10.89, 8.22, 28.57], [4.06, 6.9, 29.84], [1.18, 9.57, 30.03], [0.25, 5.87, 31.61], [2.48, 7.96, 31.19], [4.49, 9.0, 31.84], [3.18, 6.05, 7.2], [4.9, 7.74, 7.2], [0.78, 4.77, 8.45], [1.96, 9.06, 8.58], [9.51, 1.4, 8.07], [5.4, 0.07, 9.43], [8.25, 2.71, 9.49], [6.82, 1.4, 10.8], [9.6, 4.1, 10.8], [8.2, 10.99, 12.17], [5.48, 2.76, 12.18], [9.57, 1.41, 13.54], [6.84, 4.09, 13.55], [5.47, 0.0, 14.91], [8.21, 2.75, 14.91], [6.84, 1.4, 16.28], [9.57, 4.09, 16.28], [8.21, 0.0, 17.65], [5.47, 2.75, 17.65], [9.57, 1.4, 19.01], [6.84, 4.09, 19.01], [5.47, 0.0, 20.38], [8.21, 2.75, 20.38], [6.84, 1.4, 21.75], [9.57, 4.09, 21.75], [8.21, 0.0, 23.12], [5.47, 2.75, 23.12], [9.57, 1.4, 24.48], [6.84, 4.09, 24.48], [5.47, 0.0, 25.85], [8.21, 2.75, 25.85], [6.84, 1.41, 27.16], [9.63, 4.06, 27.26], [8.25, 0.12, 28.53], [5.43, 2.67, 28.51], [9.57, 1.34, 30.14], [6.9, 3.96, 29.76], [5.67, 0.14, 31.41], [8.07, 2.76, 31.42], [8.93, 4.89, 32.25], [8.65, 0.55, 7.2], [10.37, 2.25, 7.2], [6.25, 10.26, 8.45], [7.43, 3.56, 8.58], [9.51, 6.9, 8.07], [5.4, 5.57, 9.43], [8.25, 8.21, 9.49], [6.82, 6.9, 10.8], [9.6, 9.6, 10.8], [8.2, 5.49, 12.17], [5.48, 8.25, 12.18], [9.57, 6.9, 13.54], [6.84, 9.59, 13.55], [5.47, 5.5, 14.91], [8.21, 8.24, 14.91], [6.84, 6.9, 16.28], [9.57, 9.59, 16.28], [8.21, 5.5, 17.65], [5.47, 8.24, 17.65], [9.57, 6.9, 19.01], [6.84, 9.59, 19.01], [5.47, 5.5, 20.38], [8.21, 8.24, 20.38], [6.84, 6.9, 21.75], [9.57, 9.59, 21.75], [8.21, 5.5, 23.12], [5.47, 8.24, 23.12], [9.57, 6.9, 24.48], [6.84, 9.59, 24.48], [5.47, 5.5, 25.85], [8.21, 8.24, 25.85], [6.85, 6.91, 27.23], [9.56, 9.6, 27.21], [8.26, 5.5, 28.56], [5.5, 8.29, 28.59], [9.54, 6.92, 30.11], [6.91, 9.73, 29.89], [5.67, 5.57, 30.98], [7.46, 6.89, 31.84], [8.6, 8.9, 31.3], [8.65, 6.05, 7.2], [10.37, 7.74, 7.2], [6.25, 4.77, 8.45], [7.43, 9.06, 8.58], [9.39, 1.71, 50.4], [6.04, 3.55, 50.08], [1.99, 3.54, 49.93], [3.99, 1.71, 49.2], [10.01, 3.55, 48.44], [7.53, 1.72, 48.34], [2.87, 3.55, 47.24], [4.93, 1.71, 46.64], [0.61, 1.71, 46.84], [8.2, 3.55, 46.35], [10.74, 3.55, 44.71], [2.57, 3.54, 44.34], [9.31, 1.72, 43.17], [1.14, 1.71, 42.81], [3.77, 1.67, 41.26], [0.46, 3.55, 40.66], [7.1, 3.52, 40.66], [9.16, 1.7, 40.19], [4.36, 3.52, 39.24], [2.05, 1.74, 39.05], [8.21, 3.54, 38.1], [10.24, 1.7, 37.6], [5.98, 1.73, 37.67], [2.63, 3.56, 37.06], [5.21, 3.52, 35.52], [8.04, 3.51, 35.06], [3.73, 1.61, 34.11], [6.45, 1.85, 33.48], [9.39, 9.04, 50.4], [6.04, 10.88, 50.08], [1.99, 10.87, 49.93], [3.99, 9.04, 49.2], [10.01, 10.87, 48.44], [7.53, 9.05, 48.34], [2.87, 10.87, 47.24], [4.93, 9.04, 46.64], [0.61, 9.04, 46.84], [8.2, 10.88, 46.35], [10.74, 10.88, 44.71], [2.57, 10.86, 44.34], [9.31, 9.05, 43.17], [1.14, 9.03, 42.81], [3.77, 9.0, 41.26], [0.46, 10.88, 40.66], [7.1, 10.85, 40.66], [9.16, 9.03, 40.19], [4.36, 10.85, 39.24], [2.05, 9.06, 39.05], [8.18, 10.87, 38.06], [10.23, 9.05, 37.61], [5.98, 9.04, 37.66], [2.64, 10.91, 37.06], [5.37, 10.92, 35.62], [8.02, 10.87, 34.79], [3.81, 9.08, 34.32], [6.54, 8.84, 33.46], [9.39, 5.38, 50.4], [6.04, 7.21, 50.08], [1.99, 7.21, 49.93], [3.99, 5.37, 49.2], [10.01, 7.21, 48.44], [7.53, 5.38, 48.34], [2.87, 7.21, 47.24], [4.93, 5.38, 46.64], [0.61, 5.38, 46.84], [8.2, 7.21, 46.35], [10.74, 7.21, 44.71], [2.57, 7.2, 44.34], [9.31, 5.39, 43.17], [1.14, 5.37, 42.81], [3.77, 5.34, 41.26], [0.46, 7.21, 40.66], [7.1, 7.18, 40.66], [9.16, 5.37, 40.19], [4.36, 7.19, 39.24], [2.05, 5.4, 39.05], [8.18, 7.21, 38.09], [10.25, 5.38, 37.61], [5.97, 5.33, 37.67], [2.63, 7.21, 37.06], [5.36, 7.16, 35.58], [8.13, 7.22, 35.1], [3.69, 5.45, 34.12], [6.56, 5.41, 33.68]], "relaxed_positions_A": [[4.04, 1.4, 8.07], [10.87, 0.07, 9.43], [2.78, 2.71, 9.49], [1.35, 1.4, 10.8], [4.13, 4.1, 10.8], [2.73, 10.99, 12.17], [0.01, 2.76, 12.18], [4.1, 1.41, 13.54], [1.37, 4.09, 13.55], [0.0, 0.0, 14.91], [2.74, 2.75, 14.91], [1.37, 1.4, 16.28], [4.1, 4.09, 16.28], [2.74, 0.0, 17.65], [0.0, 2.75, 17.65], [4.1, 1.4, 19.01], [1.37, 4.09, 19.01], [0.0, 0.0, 20.38], [2.74, 2.75, 20.38], [1.37, 1.4, 21.75], [4.1, 4.09, 21.75], [2.74, 0.0, 23.12], [0.0, 2.75, 23.12], [4.1, 1.4, 24.48], [1.37, 4.09, 24.48], [0.0, 0.0, 25.85], [2.74, 2.75, 25.85], [1.36, 1.41, 27.28], [4.09, 4.07, 27.21], [2.67, 10.97, 28.7], [-0.01, 2.69, 28.76], [4.15, 1.34, 30.01], [1.28, 4.15, 30.17], [10.45, 10.54, 31.72], [3.1, 3.02, 31.27], [5.06, 3.79, 32.37], [3.18, 0.55, 7.2], [4.9, 2.25, 7.2], [0.78, 10.26, 8.45], [1.96, 3.56, 8.58], [4.04, 6.9, 8.07], [10.87, 5.57, 9.43], [2.78, 8.21, 9.49], [1.35, 6.9, 10.8], [4.13, 9.6, 10.8], [2.73, 5.49, 12.17], [0.01, 8.25, 12.18], [4.1, 6.9, 13.54], [1.37, 9.59, 13.55], [0.0, 5.5, 14.91], [2.74, 8.24, 14.91], [1.37, 6.9, 16.28], [4.1, 9.59, 16.28], [2.74, 5.5, 17.65], [0.0, 8.24, 17.65], [4.1, 6.9, 19.01], [1.37, 9.59, 19.01], [0.0, 5.5, 20.38], [2.74, 8.24, 20.38], [1.37, 6.9, 21.75], [4.1, 9.59, 21.75], [2.74, 5.5, 23.12], [0.0, 8.24, 23.12], [4.1, 6.9, 24.48], [1.37, 9.59, 24.48], [0.0, 5.5, 25.85], [2.74, 8.24, 25.85], [1.36, 6.88, 27.2], [4.06, 9.63, 27.24], [2.66, 5.39, 28.56], [10.98, 8.22, 28.6], [4.01, 6.87, 29.79], [1.21, 9.6, 30.1], [0.05, 5.69, 31.68], [2.63, 8.05, 31.23], [4.64, 9.09, 31.88], [3.18, 6.05, 7.2], [4.9, 7.74, 7.2], [0.78, 4.77, 8.45], [1.96, 9.06, 8.58], [9.51, 1.4, 8.07], [5.4, 0.07, 9.43], [8.25, 2.71, 9.49], [6.82, 1.4, 10.8], [9.6, 4.1, 10.8], [8.2, 10.99, 12.17], [5.48, 2.76, 12.18], [9.57, 1.41, 13.54], [6.84, 4.09, 13.55], [5.47, 0.0, 14.91], [8.21, 2.75, 14.91], [6.84, 1.4, 16.28], [9.57, 4.09, 16.28], [8.21, 0.0, 17.65], [5.47, 2.75, 17.65], [9.57, 1.4, 19.01], [6.84, 4.09, 19.01], [5.47, 0.0, 20.38], [8.21, 2.75, 20.38], [6.84, 1.4, 21.75], [9.57, 4.09, 21.75], [8.21, 0.0, 23.12], [5.47, 2.75, 23.12], [9.57, 1.4, 24.48], [6.84, 4.09, 24.48], [5.47, 0.0, 25.85], [8.21, 2.75, 25.85], [6.83, 1.42, 27.17], [9.64, 4.06, 27.26], [8.25, 0.11, 28.5], [5.46, 2.71, 28.55], [9.54, 1.29, 30.16], [6.96, 4.04, 29.8], [5.74, 0.21, 31.46], [8.05, 2.72, 31.43], [8.72, 4.81, 32.4], [8.65, 0.55, 7.2], [10.37, 2.25, 7.2], [6.25, 10.26, 8.45], [7.43, 3.56, 8.58], [9.51, 6.9, 8.07], [5.4, 5.57, 9.43], [8.25, 8.21, 9.49], [6.82, 6.9, 10.8], [9.6, 9.6, 10.8], [8.2, 5.49, 12.17], [5.48, 8.25, 12.18], [9.57, 6.9, 13.54], [6.84, 9.59, 13.55], [5.47, 5.5, 14.91], [8.21, 8.24, 14.91], [6.84, 6.9, 16.28], [9.57, 9.59, 16.28], [8.21, 5.5, 17.65], [5.47, 8.24, 17.65], [9.57, 6.9, 19.01], [6.84, 9.59, 19.01], [5.47, 5.5, 20.38], [8.21, 8.24, 20.38], [6.84, 6.9, 21.75], [9.57, 9.59, 21.75], [8.21, 5.5, 23.12], [5.47, 8.24, 23.12], [9.57, 6.9, 24.48], [6.84, 9.59, 24.48], [5.47, 5.5, 25.85], [8.21, 8.24, 25.85], [6.85, 6.91, 27.22], [9.59, 9.58, 27.23], [8.29, 5.54, 28.54], [5.46, 8.29, 28.55], [9.62, 6.9, 30.02], [6.86, 9.73, 29.84], [5.68, 5.67, 30.95], [6.8, 7.5, 31.97], [8.59, 8.77, 31.11], [8.65, 6.05, 7.2], [10.37, 7.74, 7.2], [6.25, 4.77, 8.45], [7.43, 9.06, 8.58], [9.37, 1.89, 50.49], [6.01, 3.72, 50.17], [1.96, 3.72, 50.01], [3.96, 1.89, 49.29], [9.98, 3.72, 48.53], [7.51, 1.89, 48.43], [2.84, 3.72, 47.33], [4.9, 1.89, 46.73], [0.58, 1.89, 46.93], [8.17, 3.73, 46.44], [10.71, 3.73, 44.8], [2.54, 3.71, 44.43], [9.29, 1.9, 43.25], [1.12, 1.88, 42.89], [3.74, 1.85, 41.34], [0.43, 3.72, 40.75], [7.08, 3.69, 40.75], [9.13, 1.88, 40.28], [4.34, 3.7, 39.33], [2.03, 1.91, 39.14], [8.2, 3.73, 38.2], [10.23, 1.89, 37.71], [5.93, 1.92, 37.71], [2.62, 3.73, 37.14], [5.16, 3.71, 35.54], [8.02, 3.71, 35.14], [3.72, 1.82, 34.03], [6.48, 2.0, 33.56], [9.37, 9.22, 50.49], [6.01, 11.05, 50.17], [1.96, 11.05, 50.01], [3.96, 9.21, 49.29], [9.98, 11.05, 48.53], [7.51, 9.22, 48.43], [2.84, 11.05, 47.33], [4.9, 9.22, 46.73], [0.58, 9.22, 46.93], [8.17, 11.05, 46.44], [10.71, 11.05, 44.8], [2.54, 11.04, 44.43], [9.29, 9.23, 43.25], [1.12, 9.21, 42.89], [3.74, 9.18, 41.34], [0.43, 11.05, 40.75], [7.08, 11.02, 40.75], [9.13, 9.21, 40.28], [4.34, 11.03, 39.33], [2.03, 9.24, 39.14], [8.18, 11.07, 38.16], [10.21, 9.22, 37.7], [5.94, 9.22, 37.74], [2.61, 11.08, 37.15], [5.21, 11.06, 35.69], [7.98, 11.1, 35.04], [3.63, 9.24, 34.34], [6.41, 9.2, 33.81], [9.37, 5.55, 50.49], [6.01, 7.39, 50.17], [1.96, 7.38, 50.01], [3.96, 5.55, 49.29], [9.98, 7.39, 48.53], [7.51, 5.56, 48.43], [2.84, 7.39, 47.33], [4.9, 5.55, 46.73], [0.58, 5.55, 46.93], [8.17, 7.39, 46.44], [10.71, 7.39, 44.8], [2.54, 7.38, 44.43], [9.29, 5.56, 43.25], [1.12, 5.55, 42.89], [3.74, 5.51, 41.34], [0.43, 7.39, 40.75], [7.08, 7.36, 40.75], [9.13, 5.54, 40.28], [4.34, 7.36, 39.33], [2.03, 5.58, 39.14], [8.17, 7.37, 38.19], [10.24, 5.56, 37.71], [5.93, 5.51, 37.72], [2.6, 7.39, 37.15], [5.21, 7.37, 35.65], [8.01, 7.4, 35.19], [3.68, 5.61, 34.13], [6.51, 5.58, 33.71]], "largest_force_eV_per_A": 0.051}, "notes_on_the_results": {"warnings": ["Si₃Ge's bare levels, and so the dipole, are those of its partly filled plane, and may be far from a real surface's. So may the line-up, where the crystals hardly bond.", "The Fermi level has reached r²SCAN's own valence band, whose carriers hold it back, so the barriers are less sure. The edges are read just behind the relaxed atoms.", "The joined cell has rearranged, moving an atom of Si in Si₃Ge by 2.0 Å, and another search could end elsewhere.", "Alone, the slab of Si₃Ge has rearranged, moving an atom of Si by 2.1 Å. Its bare levels are that slab's, and the work is measured against it."]}, "run_times": ["structure search with the learned potential PET-MAD and D3 (244 atoms): 571 s on 16 vCPUs (Intel Xeon).", "r²SCAN+rVV10 potentials and edges of a bulk crystal in our DFT code (4 atoms): 4 s on 16 vCPUs (AMD EPYC).", "HSE06 band edges of a bulk crystal in our DFT code (4 atoms): 7 s on 16 vCPUs (AMD EPYC).", "r²SCAN+rVV10 relaxation of a slab in our DFT code, 5 runs (84 to 244 atoms): 88 to 1,589 s each on 16 vCPUs (AMD EPYC, Intel Xeon).", "r²SCAN+rVV10 single point of a slab in our DFT code, 2 runs (244 atoms): 520 to 962 s each on 60 vCPUs (AMD EPYC, Intel Xeon).", "r²SCAN+rVV10 single point of a slab in our DFT code, 3 runs (84 to 160 atoms): 108 to 198 s each on 16 vCPUs (AMD EPYC)."]}